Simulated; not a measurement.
{"formula": "Zr2Ir3Ga9", "space_group": "Cmcm", "property": "plasma frequency and Fermi velocity", "method": {"name": "r²SCAN", "program": "The DFT code and BoltzTraP2 26.3.1", "known_error": "In our tests on 28 metals, its plasma frequencies missed the measured ones by 13% in the median and were mostly too high, most of all in the magnets Fe and FeSn, at 1.7 and 2.6 times the measured."}, "notes": ["BoltzTraP2 interpolated the bands from 10983 irreducible k-points. The sums over the Fermi surface are at 300 K, without spin–orbit coupling. The plasma frequency is Drude's, unscreened. All electrons are taken to have one mean free path λ, which isn't calculated. Correlations that make electrons heavier are left out."], "structure": {"cell": {"a": 12.885, "b": 7.438, "c": 9.235}, "sites": [["Zr", "8g", 0.1633, 0.1671, 0.25], ["Ir", "4a", 0, 0, 0], ["Ir", "8e", 0.3278, 0, 0], ["Ga", "4c", 0, 0.8731, 0.25], ["Ga", "8f", 0, 0.3318, 0.0735], ["Ga", "8g", 0.1065, 0.5577, 0.25], ["Ga", "16h", 0.1681, 0.1658, 0.5803]], "relaxed_in": "r²SCAN", "starting_structure": "a guess, made by putting other elements into another crystal's structure, and relaxing or resizing it with learned potentials"}, "values": {"plasma_frequency_eV": 1.47, "rms_fermi_velocity_1e5_m_per_s": 3.09, "resistivity_times_mean_free_path_1e-16_ohm_m2": 82.0, "lowest_plasma_frequency_eV": 1.37, "highest_plasma_frequency_eV": 1.6, "resistivity_times_mean_free_path_along_best_axis_1e-16_ohm_m2": 69.3, "resistivity_times_mean_free_path_along_worst_axis_1e-16_ohm_m2": 96.8}, "ground_state": {"method": "r²SCAN", "program": "dft", "energy_above_hull_meV_per_atom": 0, "magnetic_order": "none"}, "notes_on_the_results": {"notes": ["The plasma frequency is 1.60 eV along b, 1.42 along c and 1.37 along a, with a root mean square of 1.47. On their own k-mesh, these sums have 0.14 states per eV and atom at the Fermi level.", "The resistivity times λ is 69.3 × 10⁻¹⁶ Ω m² along b, 84.6 along c and 96.8 along a, with a harmonic mean of 82.0."]}, "run_times": {"this_property": ["r²SCAN single point with band energies, 30 runs (28 atoms, 135 k-points): from 25 s (bands at 37 k-points) to 3.8 min (bands at 320 k-points) on 16 vCPUs, summing to 68 min.", "BoltzTraP2, band interpolation and Boltzmann transport, 5 runs (28 atoms, 7 bands): from 2 s (37 irreducible k-points) to 12 s (1,495 irreducible k-points) on 4 vCPUs (Intel Xeon), summing to 25 s.", "BoltzTraP2, band interpolation and Boltzmann transport, 2 runs (28 atoms, 7 bands): 45 s (3,960 irreducible k-points) and 5.0 min (10,983 irreducible k-points) on 32 vCPUs (AMD EPYC).", "Together these used 21 vCPU-hours."]}}